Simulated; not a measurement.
{"material": "P4₂/m PdS(101) on F-43m BP(110)", "family": "junctions of semiconductors and insulators", "design": {"substrate": "BP", "film": "PdS", "fit": 1}, "method": "One abrupt interface between two stoichiometric slabs in vacuum, at 0 K, with the film strained to the substrate. Indices are on the axes of each space group's standard setting. Each crystal was relaxed beforehand in r²SCAN+rVV10 in VASP. The learned potential PET-MAD ranked its faces and endings, and with D3 chose the arrangement, and but for magnetic metals and some other magnets set the film's thinning and inner displacements and each slab's far face, which DFT holds as they are. r²SCAN+rVV10 in our DFT code (PAW, 480 eV, dipole correction) relaxed up to 6 Å on each side of the interface, and the same atoms of each slab alone, for up to three pairs of endings. The values are those of the pair with the highest work of separation less the cost of its two cuts, which is the potential's less what the bare slabs gain in DFT. Band edges are those of the unstrained bulk crystals in HSE06, plus any spin–orbit shift from r²SCAN in VASP, lined up by the atoms' potentials in each slab's middle, and followed to the interface along any field there.", "check_against_measurements": {"summary": "The valence offsets were compared with published measurements on 103 pairs, whatever face was measured, and the conduction offsets on 40, many of them derived from measured gaps. They were 0.91 and 0.93 eV off (root mean square). Half of the valence offsets were within 0.38 eV, but 19 missed by over 1 eV, and the worst by 3.9 eV. Sorted afterwards, those with a face that is said to be made neutral by a partly filled plane, or with a warning of a field, did no better than predicting no change, and those with a gap of over 6 eV were about 1.2 eV off. The work and the dipole are unchecked. About a fifth of the library was added after this comparison: most of its magnets, ordered alloys and semimetals, every crystal of over 24 atoms, and those with Pr, Nd or a noble gas.", "properties": {"valence offset": {"bar": "missed, with a mean error in a change of 0.92 eV, against a bar of 0.35 and 1.76 for predicting no change", "least_change_taken_as_resolved": "0.95 eV"}, "conduction offset": {"bar": "missed, with a mean error in a change of 0.70 eV, against a bar of 0.35 and 1.42 for predicting no change", "least_change_taken_as_resolved": "0.95 eV"}}}, "known_limit": "Our DFT code often warns that a k-mesh, which is shifted off Γ, lacks the crystal's symmetry. For 107 bulk crystals with that warning, the HSE06 gaps were within 0.1 eV of VASP's. Its effect on the slabs is untested.", "warnings": ["Nothing tests how far the two crystals would react in time, or whether this interface could be grown. Other faces, endings or oxygen contents can give very different values."], "caution": "Some of these results are doubtful; see the notes after them.", "substrate": {"formula": "BP", "space_group": "F-43m", "lattice_lengths_A": [4.527, 4.527, 4.527], "face": "(110)", "cells_in_the_ending": 1, "outer_planes_before_relaxing": "BP, BP at 1.6 Å", "on_the_relaxed_bare_face": "each element's outermost atom lies at a depth of 0.0 Å for P and 0.5 Å for B", "hse06_gap_eV": 1.95, "r2scan_rvv10_gap_without_spin_orbit_coupling_eV": 1.38, "spin_orbit_coupling_included": false, "bare_ionisation_energy_eV": 6.09, "bare_electron_affinity_eV": 4.14}, "film": {"formula": "PdS", "space_group": "P4_2/m", "lattice_lengths_A": [6.448, 6.448, 6.615], "face": "(101)", "cells_in_the_ending": 1, "outer_planes_before_relaxing": "PdS₂, Pd₂ at 1.0 Å, Pd₂S₂ at 2.1 Å, S₂ at 2.3 Å (the cut goes through a plane of Pd₂S₂, and leaves it partly filled, with PdS₂)", "on_the_relaxed_bare_face": "each element's outermost atom lies at a depth of 0.0 Å for S and 0.1 Å for Pd", "note": "The lattice lengths are the unstrained crystal's, and the bare levels the strained film's.", "hse06_gap_eV": 0.88, "r2scan_rvv10_gap_without_spin_orbit_coupling_eV": 0.17, "spin_orbit_coupling_included": true, "bare_ionisation_energy_eV": 6.28, "bare_electron_affinity_eV": 5.4}, "fit": "1 cell of PdS(101) on 4 of BP(110), with [010] along [1-10], in 58.0 Å² and 192 atoms; the film is strained by −0.7% and −2.0% in the plane and +1.7% along its normal", "values": {"valence_offset_eV": -0.1, "conduction_offset_eV": -1.17, "work_of_separation_J_per_m2": 1.6, "shortest_distance_across_A": 1.91, "interface_dipole_eV": 0.09, "alignment": "between types I and II, as the two valence edges are nearly level"}, "standard_errors": {}, "definitions": {"valence_offset_eV": "The film's valence edge less the substrate's.", "conduction_offset_eV": "The film's conduction edge less the substrate's.", "work_of_separation_J_per_m2": "The energy to part the interface into two relaxed slabs, with the film still strained.", "shortest_distance_across_A": "The shortest distance between an atom of the substrate and one of the film.", "interface_dipole_eV": "How far joining raises the film's levels against the substrate's, from where a common vacuum level puts them."}, "search": ["the learned potential PET-MAD, with D3's dispersion, relaxed 32 placings of 2 pairs of endings, and has a work of separation of 1.66 J/m² for this one", "BP ends, before relaxing and in one cell of its face, in BP, BP at 1.6 Å", "PdS ends, before relaxing and in one cell of its face, in PdS₂, Pd₂ at 1.0 Å, Pd₂S₂ at 2.1 Å, S₂ at 2.3 Å (the cut goes through a plane of Pd₂S₂, and leaves it partly filled, with PdS₂)"], "other_endings": ["in the same DFT with PdS ending in PdS, S at 0.3 Å, Pd₂ at 1.3 Å, PdS₂ at 2.2 Å (the cut goes through a plane of Pd₂S₂, and leaves it partly filled, with PdS), which ranks 0.46 J/m² behind: valence offset −0.40 eV, conduction offset −1.47 eV, dipole +0.40 eV and work of separation 1.13 J/m², with a bare ionisation energy of 6.89 eV for PdS and S–B nearest across (its joined cell's furthest atom, of Pd, moved 1.01 Å; less sure, for charge in r²SCAN's own bands)"], "bonding": "shortest distance across 1.91 Å (S–B, the film's atom first); contacts within 1.17 times their covalent radii and 0.7 Å of both atoms' shortest: S–B 3.5 per nm² at 1.91–1.95 Å, Pd–P 5.2 per nm² at 2.24–2.48 Å, Pd–B 1.7 per nm² at 2.28 Å, S–P 1.7 per nm² at 2.42 Å", "structure": {"cell_A": [[6.402, 0.0, 0.0], [0.0, 9.054, 0.0], [0.0, 0.0, 60.48]], "symbols": "B P B P B P B P B P B P B P B P B P B P B P B P B P B P B P B P B P B P B P B P B P B P B P B P B P B P B P B P B P B P B P B P B P B P B P B P B P B P B P B P B P B P B P B P B P B P B P B P B P B P B P B P B P B P B P B P Pd S S Pd Pd S S Pd Pd S S Pd Pd S S Pd Pd S S Pd Pd S S Pd Pd S S Pd Pd S S Pd Pd S S Pd Pd S S Pd Pd S S Pd Pd S S Pd Pd S S Pd Pd S S Pd Pd S S Pd Pd S S Pd Pd S S Pd Pd S S Pd Pd S S Pd Pd S S Pd", "substrate_atoms": 112, "positions_from_the_learned_potential_A": [[1.6, 2.03, 8.13], [0.0, 1.09, 7.66], [0.0, 0.0, 9.37], [1.6, 3.43, 9.4], [1.6, 2.26, 11.01], [0.0, 1.13, 10.99], [0.0, 0.0, 12.6], [1.6, 3.4, 12.6], [1.6, 2.26, 14.2], [0.0, 1.13, 14.2], [0.0, 0.0, 15.8], [1.6, 3.4, 15.8], [1.6, 2.26, 17.4], [0.0, 1.13, 17.4], [0.0, 0.0, 19.0], [1.6, 3.4, 19.0], [1.6, 2.26, 20.6], [0.0, 1.13, 20.6], [0.0, 0.0, 22.2], [1.6, 3.4, 22.2], [1.6, 2.26, 23.79], [6.4, 1.13, 23.81], [6.39, 0.01, 25.42], [1.61, 3.38, 25.39], [1.6, 2.23, 26.98], [6.39, 1.15, 27.05], [0.08, 8.93, 28.5], [1.51, 3.39, 28.54], [1.6, 6.56, 8.13], [0.0, 5.61, 7.66], [0.0, 4.53, 9.37], [1.6, 7.95, 9.4], [1.6, 6.79, 11.01], [0.0, 5.66, 10.99], [0.0, 4.53, 12.6], [1.6, 7.92, 12.6], [1.6, 6.79, 14.2], [0.0, 5.66, 14.2], [0.0, 4.53, 15.8], [1.6, 7.92, 15.8], [1.6, 6.79, 17.4], [0.0, 5.66, 17.4], [0.0, 4.53, 19.0], [1.6, 7.92, 19.0], [1.6, 6.79, 20.6], [0.0, 5.66, 20.6], [0.0, 4.53, 22.2], [1.6, 7.92, 22.2], [1.6, 6.79, 23.8], [0.0, 5.66, 23.8], [0.01, 4.52, 25.39], [1.59, 7.93, 25.41], [1.62, 6.76, 26.99], [6.39, 5.7, 26.99], [6.29, 4.34, 28.29], [1.68, 7.96, 28.56], [4.8, 2.03, 8.13], [3.2, 1.09, 7.66], [3.2, 0.0, 9.37], [4.8, 3.43, 9.4], [4.8, 2.26, 11.01], [3.2, 1.13, 10.99], [3.2, 0.0, 12.6], [4.8, 3.4, 12.6], [4.8, 2.26, 14.2], [3.2, 1.13, 14.2], [3.2, 0.0, 15.8], [4.8, 3.4, 15.8], [4.8, 2.26, 17.4], [3.2, 1.13, 17.4], [3.2, 0.0, 19.0], [4.8, 3.4, 19.0], [4.8, 2.26, 20.6], [3.2, 1.13, 20.6], [3.2, 0.0, 22.2], [4.8, 3.4, 22.2], [4.8, 2.26, 23.8], [3.2, 1.13, 23.79], [3.2, 0.0, 25.39], [4.81, 3.39, 25.4], [4.79, 2.29, 27.03], [3.22, 1.13, 26.97], [3.32, 9.04, 28.54], [4.71, 3.42, 28.67], [4.8, 6.56, 8.13], [3.2, 5.61, 7.66], [3.2, 4.53, 9.37], [4.8, 7.95, 9.4], [4.8, 6.79, 11.01], [3.2, 5.66, 10.99], [3.2, 4.53, 12.6], [4.8, 7.92, 12.6], [4.8, 6.79, 14.2], [3.2, 5.66, 14.2], [3.2, 4.53, 15.8], [4.8, 7.92, 15.8], [4.8, 6.79, 17.4], [3.2, 5.66, 17.4], [3.2, 4.53, 19.0], [4.8, 7.92, 19.0], [4.8, 6.79, 20.6], [3.2, 5.66, 20.6], [3.2, 4.53, 22.2], [4.8, 7.92, 22.2], [4.8, 6.79, 23.81], [3.2, 5.66, 23.8], [3.21, 4.52, 25.39], [4.79, 7.92, 25.41], [4.79, 6.79, 27.01], [3.2, 5.65, 26.97], [3.08, 4.53, 28.57], [4.89, 7.88, 28.67], [6.31, 6.74, 52.76], [0.17, 4.44, 52.82], [5.98, 8.97, 52.78], [4.73, 3.68, 51.7], [1.27, 1.14, 51.73], [3.33, 7.32, 51.11], [2.69, 2.81, 50.96], [1.48, 4.77, 50.88], [4.59, 0.21, 50.91], [0.2, 6.65, 50.55], [5.89, 2.08, 50.61], [1.66, 8.21, 49.68], [4.59, 5.96, 49.64], [3.44, 0.42, 48.88], [2.61, 5.0, 48.85], [2.96, 2.7, 48.63], [6.29, 2.42, 48.32], [0.23, 0.12, 48.09], [5.83, 4.7, 48.09], [4.64, 8.26, 47.29], [1.23, 5.97, 47.26], [3.36, 2.98, 46.34], [2.68, 7.5, 46.27], [1.43, 0.38, 46.13], [4.62, 4.9, 46.13], [0.17, 2.31, 45.98], [5.89, 6.82, 45.92], [1.63, 3.83, 45.0], [4.61, 1.54, 44.96], [3.42, 5.09, 44.15], [2.63, 0.6, 44.15], [2.98, 7.36, 43.93], [6.28, 7.09, 43.63], [0.22, 4.79, 43.4], [5.84, 0.3, 43.41], [4.64, 3.85, 42.59], [1.23, 1.56, 42.56], [3.36, 7.62, 41.64], [2.68, 3.08, 41.58], [1.43, 5.02, 41.43], [4.62, 0.49, 41.43], [0.17, 6.95, 41.28], [5.89, 2.41, 41.22], [1.63, 8.47, 40.3], [4.61, 6.19, 40.27], [3.42, 0.68, 39.45], [2.63, 5.25, 39.46], [2.98, 2.95, 39.24], [6.28, 2.68, 38.93], [0.22, 0.38, 38.71], [5.84, 4.95, 38.71], [4.64, 8.49, 37.89], [1.23, 6.2, 37.86], [3.36, 3.21, 36.94], [2.68, 7.73, 36.88], [1.43, 0.61, 36.74], [4.62, 5.13, 36.73], [0.17, 2.54, 36.59], [5.89, 7.05, 36.52], [1.63, 4.06, 35.6], [4.61, 1.78, 35.57], [3.43, 5.34, 34.77], [2.62, 0.85, 34.79], [2.96, 7.61, 34.56], [6.28, 7.33, 34.19], [0.28, 5.05, 33.96], [5.77, 0.53, 33.98], [4.68, 4.12, 33.24], [1.16, 1.84, 33.27], [3.31, 7.9, 32.31], [2.67, 3.37, 32.37], [1.45, 5.23, 31.95], [4.59, 0.74, 31.99], [0.16, 7.16, 31.81], [5.85, 2.67, 31.81], [1.56, 8.68, 30.86], [4.64, 6.71, 30.69], [3.3, 1.13, 30.05], [2.71, 5.73, 29.98], [1.38, 2.33, 30.52]], "relaxed_positions_A": [[1.6, 2.03, 8.13], [0.0, 1.09, 7.66], [0.0, 0.0, 9.37], [1.6, 3.43, 9.4], [1.6, 2.26, 11.01], [0.0, 1.13, 10.99], [0.0, 0.0, 12.6], [1.6, 3.4, 12.6], [1.6, 2.26, 14.2], [0.0, 1.13, 14.2], [0.0, 0.0, 15.8], [1.6, 3.4, 15.8], [1.6, 2.26, 17.4], [0.0, 1.13, 17.4], [0.0, 0.0, 19.0], [1.6, 3.4, 19.0], [1.6, 2.26, 20.6], [0.0, 1.13, 20.6], [0.0, 0.0, 22.2], [1.6, 3.4, 22.2], [1.6, 2.26, 23.8], [6.4, 1.13, 23.83], [6.39, 0.02, 25.46], [1.6, 3.37, 25.41], [1.6, 2.23, 27.01], [6.42, 1.1, 27.15], [0.14, 8.89, 28.75], [1.48, 3.44, 28.52], [1.6, 6.56, 8.13], [0.0, 5.61, 7.66], [0.0, 4.53, 9.37], [1.6, 7.95, 9.4], [1.6, 6.79, 11.01], [0.0, 5.66, 10.99], [0.0, 4.53, 12.6], [1.6, 7.92, 12.6], [1.6, 6.79, 14.2], [0.0, 5.66, 14.2], [0.0, 4.53, 15.8], [1.6, 7.92, 15.8], [1.6, 6.79, 17.4], [0.0, 5.66, 17.4], [0.0, 4.53, 19.0], [1.6, 7.92, 19.0], [1.6, 6.79, 20.6], [0.0, 5.66, 20.6], [0.0, 4.53, 22.2], [1.6, 7.92, 22.2], [1.6, 6.8, 23.8], [-0.0, 5.66, 23.8], [-0.0, 4.51, 25.39], [1.59, 7.95, 25.4], [1.61, 6.76, 26.93], [6.37, 5.72, 26.96], [6.23, 4.38, 28.28], [1.73, 7.84, 28.53], [4.8, 2.03, 8.13], [3.2, 1.09, 7.66], [3.2, 0.0, 9.37], [4.8, 3.43, 9.4], [4.8, 2.26, 11.01], [3.2, 1.13, 10.99], [3.2, 0.0, 12.6], [4.8, 3.4, 12.6], [4.8, 2.26, 14.2], [3.2, 1.13, 14.2], [3.2, 0.0, 15.8], [4.8, 3.4, 15.8], [4.8, 2.26, 17.4], [3.2, 1.13, 17.4], [3.2, 0.0, 19.0], [4.8, 3.4, 19.0], [4.8, 2.26, 20.6], [3.2, 1.13, 20.6], [3.2, 0.0, 22.2], [4.8, 3.4, 22.2], [4.8, 2.26, 23.81], [3.2, 1.13, 23.8], [3.2, 0.02, 25.4], [4.82, 3.36, 25.44], [4.81, 2.29, 27.11], [3.23, 1.13, 27.01], [3.3, 9.0, 28.57], [4.65, 3.51, 28.77], [4.8, 6.56, 8.13], [3.2, 5.61, 7.66], [3.2, 4.53, 9.37], [4.8, 7.95, 9.4], [4.8, 6.79, 11.01], [3.2, 5.66, 10.99], [3.2, 4.53, 12.6], [4.8, 7.92, 12.6], [4.8, 6.79, 14.2], [3.2, 5.66, 14.2], [3.2, 4.53, 15.8], [4.8, 7.92, 15.8], [4.8, 6.79, 17.4], [3.2, 5.66, 17.4], [3.2, 4.53, 19.0], [4.8, 7.92, 19.0], [4.8, 6.79, 20.6], [3.2, 5.66, 20.6], [3.2, 4.53, 22.2], [4.8, 7.92, 22.2], [4.8, 6.79, 23.81], [3.2, 5.65, 23.8], [3.22, 4.49, 25.39], [4.79, 7.94, 25.41], [4.78, 6.82, 27.01], [3.19, 5.66, 26.93], [3.01, 4.62, 28.55], [4.89, 7.85, 28.7], [6.24, 7.03, 52.77], [0.1, 4.74, 52.84], [5.91, 9.26, 52.79], [4.65, 3.97, 51.71], [1.19, 1.43, 51.74], [3.26, 7.61, 51.13], [2.61, 3.11, 50.97], [1.41, 5.06, 50.89], [4.51, 0.5, 50.92], [0.12, 6.94, 50.57], [5.82, 2.37, 50.62], [1.59, 8.5, 49.69], [4.52, 6.25, 49.65], [3.37, 0.72, 48.89], [2.54, 5.3, 48.87], [2.89, 2.99, 48.64], [6.21, 2.71, 48.33], [0.16, 0.42, 48.1], [5.76, 4.99, 48.1], [4.57, 8.55, 47.3], [1.15, 6.26, 47.27], [3.29, 3.27, 46.35], [2.61, 7.79, 46.28], [1.36, 0.67, 46.14], [4.55, 5.19, 46.14], [0.09, 2.6, 45.99], [5.82, 7.11, 45.93], [1.55, 4.12, 45.01], [4.54, 1.84, 44.98], [3.34, 5.38, 44.16], [2.56, 0.9, 44.16], [2.91, 7.65, 43.94], [6.2, 7.38, 43.64], [0.15, 5.08, 43.41], [5.76, 0.6, 43.42], [4.57, 4.14, 42.6], [1.15, 1.85, 42.57], [3.29, 7.92, 41.65], [2.61, 3.38, 41.59], [1.36, 5.31, 41.44], [4.55, 0.78, 41.44], [0.09, 7.24, 41.3], [5.82, 2.7, 41.23], [1.55, 8.77, 40.31], [4.54, 6.48, 40.28], [3.34, 0.97, 39.46], [2.56, 5.54, 39.47], [2.91, 3.24, 39.25], [6.2, 2.97, 38.94], [0.15, 0.67, 38.72], [5.76, 5.24, 38.72], [4.57, 8.78, 37.9], [1.15, 6.5, 37.87], [3.29, 3.51, 36.95], [2.61, 8.02, 36.89], [1.36, 0.9, 36.75], [4.55, 5.43, 36.74], [0.09, 2.83, 36.6], [5.82, 7.34, 36.53], [1.55, 4.36, 35.61], [4.54, 2.07, 35.58], [3.34, 5.62, 34.78], [2.55, 1.15, 34.78], [2.87, 7.89, 34.58], [6.15, 7.6, 34.19], [0.18, 5.31, 33.97], [5.69, 0.81, 33.97], [4.56, 4.39, 33.23], [1.09, 2.15, 33.27], [3.11, 8.13, 32.33], [2.6, 3.66, 32.25], [1.26, 5.5, 31.9], [4.47, 0.95, 31.98], [-0.09, 7.38, 31.81], [5.77, 2.88, 31.8], [1.25, 8.86, 30.74], [4.39, 6.82, 30.77], [3.15, 1.16, 30.04], [2.47, 5.96, 29.86], [1.28, 2.45, 30.52]], "largest_force_eV_per_A": 0.062}, "notes_on_the_results": {"warnings": ["PdS's bare levels, and so the dipole, are those of its partly filled plane, and may be far from a real surface's. So may the line-up, where the crystals hardly bond.", "The joined cell has rearranged, moving an atom of Pd in PdS by 2.0 Å, and another search could end elsewhere."]}, "run_times": ["structure search with the learned potential PET-MAD and D3 (192 atoms): 446 s on 16 vCPUs (Intel Xeon).", "r²SCAN+rVV10 potentials and edges of a bulk crystal in our DFT code, 2 runs (2 to 16 atoms): 6 to 8 s each on 16 vCPUs (Intel Xeon).", "HSE06 band edges of a bulk crystal in our DFT code, 2 runs (2 to 16 atoms): 7 to 10 s each on 16 vCPUs (AMD EPYC, Intel Xeon).", "r²SCAN+rVV10 relaxation of a slab in our DFT code, 5 runs (80 to 192 atoms): 104 to 2,337 s each on 16 vCPUs (AMD EPYC, Intel Xeon).", "r²SCAN+rVV10 single point of a slab in our DFT code, 5 runs (80 to 192 atoms): 53 to 607 s each on 16 vCPUs (AMD EPYC, Intel Xeon)."]}